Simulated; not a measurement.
{"property": "how strain changes a point defect's energies", "host": "monoclinic HfO2", "formula": "HfO2", "defect": "Si on a site of Hf paired with an interstitial H", "symbol": "Si_Hf–H_i", "method": "Plane-wave PAW DFT, in a supercell of 144 sites with one k-point away from Γ, Gaussian smearing of 0.01 eV and no symmetry, at 0 K and without vibrations, dispersion or spin–orbit coupling. Each charge starts from its own lowest site, structure and spin, which a search of many sites, rebonded shapes and random moves had found in r²SCAN and HSE06, without strain and with an older build. HSE06 relaxed the atoms to 0.005 eV/Å without strain, and to 0.01 at each strain of the series. DD-r²SCAN and r²SCAN each moved the atoms again, without strain. Each method has its own lattice and elastic constants, and its cutoff's middle is 510 eV in HSE06, 570 eV in DD-r²SCAN and 570 eV in r²SCAN. DD-r²SCAN is a dielectric-dependent global hybrid on r²SCAN, whose 22.0% of exact exchange is the inverse of r²SCAN's optical permittivity. Each relaxed cell was searched for lower electronic states. A strained one starts from the unstrained structure and magnetic order, so another form may come lower under strain. Dipoles come from the stress less the perfect supercell's, averaged over the defect's own symmetry. Charged formation energies have Kumagai and Oba's correction, with r²SCAN's static permittivity and its slope in the strain. Their dipoles take the band edge's own slope, in place of the program's estimated offset.", "known_error": "Against measurements, and as a share of their mean size, HSE06 missed the volumes of 12 dopants in Si, Ge, GaAs and diamond by 20% on average, the pressure shifts of 16 levels in Si, Ge, GaAs and InP by 19%, and the traceless dipoles of 6 defects in Si and diamond by 26%, with every clear sign right. Most of those levels' shifts are largely the band's own. No other host was checked, and so no oxide or nitride.", "definitions": "Strain and stress are positive in tension. The conventional cell's a lies along x and its b in the plane of x and y, and tensors are listed as xx, yy, zz, yz, xz and xy. The elastic dipole is minus the formation energy's slope in the strain, with the atoms' chemical potentials fixed. The relaxation volume is that energy's slope in the pressure, where 1 Å³ is 6.24 meV/GPa. It's the crystal's change of volume at a fixed number of sites. An atom's listed neighbours are only its nearest, and may leave out bonds that are over about a tenth longer. A charged defect's values depend on where its electrons go, and have the Fermi level tied to the valence band's top unless they name the conduction band. Where a strain splits either edge, dipoles and slopes take its mean, while the series takes the highest valence state and the lowest conduction one. Under biaxial strain the crystal is a film on the named plane with a free face, and under uniaxial stress a bar along the named direction with free sides, both by linear elasticity. The values hold only for the printed form and its copies under the host's symmetry. Any form on an unlike site or along an unlike bond wasn't strained, though it can lie close in energy and have slopes of the other sign.", "notes": [], "host_crystal": {"space_group": "P2_1/c", "a_b_c_Å": {"HSE06": [5.127, 5.174, 5.302], "DD-r²SCAN": [5.102, 5.164, 5.274], "r²SCAN": [5.113, 5.182, 5.295]}, "β_in_HSE06_degrees": 99.6, "volume_per_atom_Å3": {"HSE06": 11.56, "DD-r²SCAN": 11.42, "r²SCAN": 11.53}, "bulk_modulus_GPa": {"HSE06": 209, "DD-r²SCAN": 202, "r²SCAN": 195}, "elastic_constants_in_HSE06_GPa": {"C11": 358, "C12": 180, "C13": 107, "C15": 45, "C22": 421, "C23": 174, "C25": -9, "C33": 305, "C35": 2, "C44": 97, "C46": -11, "C55": 101, "C66": 141}, "band_gap_eV": {"HSE06": 5.72, "DD-r²SCAN": 6.59, "r²SCAN": 4.59}, "gap_under_pressure_meV_per_GPa": {"HSE06": 0.4, "DD-r²SCAN": 7.8, "r²SCAN": 5.4}, "dipole_to_add_per_unit_charge_for_the_conduction_band_in_HSE06_eV": [0.9, 1.7, -2.1, 0.0, -2.7, 0.0]}, "states": [{"charge": 1, "net_spin_μB": 0, "structure_in_HSE06": {"point_group_within_0.1_Å": "1", "in_words": "One Si has 4 O at 1.62 to 1.68 Å, and lies 0.85 Å from a site of Hf, which in the perfect crystal has 7 neighbours at a mean 2.15 Å. One H lies between the sites, with 1 O at 0.98 Å. The host's other largest moves are O by 0.50 Å, O by 0.46 Å and O by 0.38 Å.", "nearest_atoms_Å": ["Si 0.17 0.92 0.64", "H -0.18 -0.92 -0.64", "O -0.93 -1.16 -1.24", "O 0.80 1.93 -0.46", "O 1.03 -0.47 0.48", "O 0.69 1.32 2.14", "O -1.42 1.36 0.98"]}, "Bader_charges_and_volumes_in_HSE06": "Si +3.28 e and 3.0 Å³; H +0.63 e and 1.3 Å³; the perfect host's Hf +2.77 e and 9.8 Å³; the perfect host's O -1.39 e and 12.5 Å³", "elastic_dipole_eV": {"HSE06": [-2.4, 7.0, 12.8, 0.8, 2.0, 1.1], "DD-r²SCAN": [-3.5, 6.4, 12.0, 1.2, 2.5, 1.2], "r²SCAN": [-3.0, 6.4, 11.7, 1.0, 2.4, 1.2]}, "relaxation_volume_Å3": {"HSE06": 4.3, "DD-r²SCAN": 3.6, "r²SCAN": 3.8}, "relaxation_volume_with_the_Fermi_level_at_the_conduction_band_Å3": {"HSE06": 4.4, "DD-r²SCAN": 4.9, "r²SCAN": 4.7}, "slopes_of_the_formation_energy": {"meV_per_%_of_biaxial_strain": {"(0 0 1)": {"HSE06": 78, "DD-r²SCAN": 93, "r²SCAN": 85}}, "meV_per_%_of_strain_under_uniaxial_stress": {"[1 0 0]": {"HSE06": 77, "DD-r²SCAN": 82, "r²SCAN": 77}}}}, {"charge": -1, "net_spin_μB": 0, "structure_in_HSE06": {"point_group_within_0.1_Å": "1", "in_words": "One Si has 1 H at 1.40 Å and 3 O at 1.63 to 1.65 Å, and lies 0.77 Å from a site of Hf, which in the perfect crystal has 7 neighbours at a mean 2.15 Å. One H has 1 Si at 1.40 Å, and lies 0.63 Å from a site of Hf, which in the perfect crystal has 7 neighbours at a mean 2.15 Å. The host's other largest moves are O by 0.31 Å.", "nearest_atoms_Å": ["H -0.64 0.20 -0.20", "Si 0.64 -0.20 0.20", "O 1.17 -1.43 -0.73", "O 1.76 1.00 0.25", "O 0.77 -0.69 1.77", "O -1.81 -1.23 1.15"]}, "Bader_charges_and_volumes_in_HSE06": "Si +3.16 e and 3.4 Å³; H -0.66 e and 6.4 Å³", "elastic_dipole_eV": {"HSE06": [14.5, 6.2, 9.9, 0.5, 0.7, 0.2], "DD-r²SCAN": [15.5, 6.3, 12.2, 0.5, 0.3, 0.3], "r²SCAN": [14.8, 6.0, 11.4, 0.6, 0.5, 0.3]}, "relaxation_volume_Å3": {"HSE06": 8.6, "DD-r²SCAN": 10.5, "r²SCAN": 10.1}, "relaxation_volume_with_the_Fermi_level_at_the_conduction_band_Å3": {"HSE06": 8.5, "DD-r²SCAN": 9.2, "r²SCAN": 9.3}, "slopes_of_the_formation_energy": {"meV_per_%_of_biaxial_strain": {"(0 0 1)": {"HSE06": -113, "DD-r²SCAN": -99, "r²SCAN": -98}}, "meV_per_%_of_strain_under_uniaxial_stress": {"[1 0 0]": {"HSE06": -105, "DD-r²SCAN": -119, "r²SCAN": -112}}}}], "levels": [{"transition": "(+1/-1)", "above_the_valence_band_eV": {"HSE06": 3.46, "DD-r²SCAN": 3.92, "r²SCAN": 2.65}, "growth_of_its_distance_from_the_valence_band_meV_per_GPa": {"HSE06": 13, "DD-r²SCAN": 21, "r²SCAN": 20}, "growth_of_its_distance_from_the_conduction_band_meV_per_GPa": {"HSE06": -13, "DD-r²SCAN": -14, "r²SCAN": -14}}], "agreement_of_the_methods": "Each of the defect's volumes and slopes has 3 methods. Of the 10 that aren't close to zero, they agree on every sign, and their range is a median 13% of the largest size. They agree on the order of the charges' volumes.", "series_in_HSE06": {"hydrostatic_pressure": {"volume_change_%": [-1.5, 0.0, 1.5], "pressure_GPa": [3.05, 0.0, -3.16], "band_gap_eV": [5.732, 5.718, 5.723], "charge_+1": {"change_in_formation_energy_meV": [71, 0, -101], "the_same_at_the_conduction_band_meV": [85, 0, -96], "mean_distance_from_Si_to_its_4_nearest_O_Å": [1.648, 1.647, 1.646], "mean_distance_from_H_to_its_1_nearest_O_Å": [0.982, 0.982, 0.981]}, "charge_-1": {"change_in_formation_energy_meV": [181, 0, -159], "mean_distance_from_Si_to_its_1_nearest_H_Å": [1.397, 1.402, 1.406], "mean_distance_from_H_to_its_1_nearest_Si_Å": [1.397, 1.402, 1.406]}, "(+1/-1)_above_the_valence_band_eV": [3.517, 3.462, 3.433]}, "biaxial_strain_on_(0 0 1)": {"strain_%": [-2.0, -1.0, 0.0, 1.0, 2.0], "stress_GPa": [-8.91, -4.41, 0.0, 4.24, 8.28], "volume_change_per_unit_strain": 1.08, "band_gap_eV": [5.882, 5.782, 5.718, 5.67, 5.63], "rise_of_the_valence_top_beyond_its_mean_slope_meV": [-37, -8, 0, -7, -28], "charge_+1": {"change_in_formation_energy_meV": [-325, -118, 0, 36, -4], "the_same_at_the_conduction_band_meV": [-161, -55, 0, -12, -93], "mean_distance_from_Si_to_its_4_nearest_O_Å": [1.646, 1.647, 1.647, 1.646, 1.645], "mean_distance_from_H_to_its_1_nearest_O_Å": [0.976, 0.979, 0.982, 0.984, 0.987]}, "charge_-1": {"change_in_formation_energy_meV": [191, 103, 0, -121, -258], "mean_distance_from_Si_to_its_1_nearest_H_Å": [1.399, 1.4, 1.402, 1.405, 1.408], "mean_distance_from_H_to_its_1_nearest_Si_Å": [1.399, 1.4, 1.402, 1.405, 1.408]}, "(+1/-1)_above_the_valence_band_eV": [3.72, 3.573, 3.462, 3.384, 3.335]}, "uniaxial_stress_along_[1 0 0]": {"strain_%": [-1.0, 0.0, 1.0], "stress_GPa": [-2.48, 0.0, 2.59], "volume_change_per_unit_strain": 0.49, "band_gap_eV": [5.737, 5.718, 5.7], "charge_+1": {"change_in_formation_energy_meV": [-79, 0, 72], "the_same_at_the_conduction_band_meV": [-60, 0, 54], "mean_distance_from_Si_to_its_4_nearest_O_Å": [1.648, 1.647, 1.646], "mean_distance_from_H_to_its_1_nearest_O_Å": [0.982, 0.982, 0.982]}, "charge_-1": {"change_in_formation_energy_meV": [103, 0, -107], "mean_distance_from_Si_to_its_1_nearest_H_Å": [1.4, 1.402, 1.403], "mean_distance_from_H_to_its_1_nearest_Si_Å": [1.4, 1.402, 1.403]}, "(+1/-1)_above_the_valence_band_eV": [3.553, 3.462, 3.373]}}, "run_times": ["HSE06 relaxation and search for lower states of the perfect supercell, in the DFT code (144 atoms): 42 s on one H200.", "HSE06 relaxation and search for lower states, in the DFT code, 2 runs (145 atoms): 39 s each on one H200.", "HSE06 relaxations and searches for lower states under strain of the perfect supercell, in the DFT code, 2 runs (144 atoms): 76 to 92 s each on one H200.", "HSE06 relaxations and searches for lower states under strain of the perfect supercell, in the DFT code (144 atoms): 138 s on one H100.", "HSE06 relaxations and searches for lower states under strain, in the DFT code, 2 runs (145 atoms): 258 to 261 s each on one H200.", "DD-r²SCAN relaxation and search for lower states of the perfect supercell, in the DFT code (144 atoms): 56 s on one H200.", "DD-r²SCAN relaxation and search for lower states, in the DFT code, 2 runs (145 atoms): 53 to 55 s each on one H200.", "r²SCAN relaxation and search for lower states of the perfect supercell, in the DFT code (144 atoms): 178 s on 16 vCPUs (AMD EPYC).", "r²SCAN relaxation and search for lower states, in the DFT code, 2 runs (145 atoms): 177 to 205 s each on 16 vCPUs (Intel Xeon)."]}